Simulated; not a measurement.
{"formula": "La3NiIn11", "space_group": "P4/mmm", "property": "plasma frequency and Fermi velocity", "method": {"name": "r²SCAN", "program": "The DFT code and BoltzTraP2 26.3.1", "known_error": "In our tests on 28 metals, its plasma frequencies missed the measured ones by 13% in the median and were mostly too high, most of all in the magnets Fe and FeSn, at 1.7 and 2.6 times the measured."}, "notes": ["BoltzTraP2 interpolated the bands from 2436 irreducible k-points. The sums over the Fermi surface are at 300 K, without spin–orbit coupling. The plasma frequency is Drude's, unscreened. All electrons are taken to have one mean free path λ, which isn't calculated. Correlations that make electrons heavier are left out."], "values": {"plasma_frequency_eV": 4.41, "rms_fermi_velocity_1e5_m_per_s": 6.43, "resistivity_times_mean_free_path_1e-16_ohm_m2": 17.8, "lowest_plasma_frequency_eV": 3.13, "highest_plasma_frequency_eV": 4.92, "resistivity_times_mean_free_path_along_best_axis_1e-16_ohm_m2": 14.6, "resistivity_times_mean_free_path_along_worst_axis_1e-16_ohm_m2": 31.6}, "structure": {"cell": {"a": 4.723, "c": 17.128}, "sites": [["La", "1a", 0, 0, 0], ["La", "2g", 0, 0, 0.2797], ["Ni", "1b", 0, 0, 0.5], ["In", "1c", 0.5, 0.5, 0], ["In", "2h", 0.5, 0.5, 0.281], ["In", "4i", 0, 0.5, 0.1391], ["In", "4i", 0, 0.5, 0.416]], "relaxed_in": "r²SCAN", "starting_structure": "a guess, made by putting other elements into a known structure and scaling its cell"}, "ground_state": {"method": "r²SCAN", "program": "dft", "energy_above_hull_meV_per_atom": 7, "magnetic_order": "none"}, "notes_on_the_results": {"notes": ["The plasma frequency is 4.92 eV in the ab plane and 3.13 along c, with a root mean square of 4.41. On their own k-mesh, these sums have 0.46 states per eV and atom at the Fermi level.", "The resistivity times λ is 14.6 × 10⁻¹⁶ Ω m² in the ab plane and 31.6 along c, with a harmonic mean of 17.8."]}, "run_times": {"this_property": ["r²SCAN single point with band energies, 12 runs (15 atoms, 144 k-points): from 12 s (bands at 30 k-points) to 3.9 min (bands at 320 k-points) on 16 vCPUs, summing to 16 min.", "BoltzTraP2, band interpolation and Boltzmann transport, 6 runs (15 atoms, 9 bands): from 5 s (30 irreducible k-points) to 42 s (2,436 irreducible k-points) on 4 vCPUs (Intel Xeon), summing to 78 s.", "Together these used 4.4 vCPU-hours."]}}